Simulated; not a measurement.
{"formula": "Ga4SnTe7", "space_group": "Pc", "property": "effective masses", "method": {"name": "r²SCAN+rVV10 without spin–orbit coupling or phonons, as the bare bands' conductivity masses, averaged over each edge's carriers at 300 K", "program": "The DFT code and BoltzTraP2 26.3.1", "known_error": "In our tests against HSE06 with spin–orbit coupling, r²SCAN's mean masses were 8% off for the electrons of 12 semiconductors and 13% off for the holes of nine, which were mostly too light."}, "notes": ["A carrier's mass is the harmonic mean over directions.", "The distance to the next band is the least at one k-point, among the states within 0.1 eV of the edge.", "Spin–orbit coupling on its heavy atoms can change the masses markedly.", "Coordinates of k are in the reciprocal axes of the conventional cell.", "The remaining notes are on the crystal's structure and ground state.", "The gap in r²SCAN+rVV10 is typically 20 to 30% too narrow, by our tests.", "With spin–orbit coupling a gap in r²SCAN+rVV10 is usually too narrow, so it needn't be nearer the real one than the gap without."], "caution": "The crystal's structure or ground state is in some doubt; see the notes after the results.", "structure": {"cell": {"a": 8.204, "b": 7.231, "c": 14.153, "beta": 107.3}, "sites": [["Ga", "2a", 0, 0.0647, 0], ["Ga", "2a", 0.2492, 0.422, 0.5067], ["Ga", "2a", 0.3742, 0.2462, 0.2438], ["Ga", "2a", 0.5014, 0.0746, 0.0039], ["Sn", "2a", 0.8479, 0.3557, 0.1941], ["Te", "2a", 0.0914, 0.0521, 0.1946], ["Te", "2a", 0.2083, 0.2473, 0.921], ["Te", "2a", 0.378, 0.4116, 0.696], ["Te", "2a", 0.4908, 0.2687, 0.4407], ["Te", "2a", 0.6126, 0.0474, 0.1987], ["Te", "2a", 0.7274, 0.2736, 0.9544], ["Te", "2a", 0.9504, 0.2727, 0.4311]], "relaxed_in": "r²SCAN+rVV10", "starting_structure": "a guess, made by putting other elements into another crystal's structure, and relaxing or resizing it with learned potentials"}, "values": {"electron_mass_mₑ": 0.4, "electron_masses_by_direction_mₑ": {"along b": 0.28, "at 3° from a": 0.42, "at 3° from the normal to the ab plane": 0.65}, "electron_density_of_states_mass_mₑ": 0.64, "effective_density_of_conduction_states_at_300_K_per_cm3": 1.3e+19, "conduction_bottom_at": "near k = (0.01, 0.5, −0.46)", "distance_to_the_next_conduction_band_eV": 0.0, "hole_mass_mₑ": 0.72, "hole_masses_by_direction_mₑ": {"at 5° from a": 0.32, "along b": 1.4, "at 5° from the normal to the ab plane": 3.5}, "hole_density_of_states_mass_mₑ": 1.1, "effective_density_of_valence_states_at_300_K_per_cm3": 2.9e+19, "valence_top_at": "Γ", "distance_to_the_next_valence_band_eV": 0.0}, "ground_state": {"method": "r²SCAN+rVV10", "program": "dft", "energy_above_hull_meV_per_atom": 14, "magnetic_order": "none"}, "notes_on_the_results": {"notes": ["The remaining notes are on the crystal's structure and ground state.", "The ground state's band edges weren't searched for again with spin–orbit coupling, so its gap with that may be too wide."]}, "run_times": {"this_property": ["r²SCAN+rVV10 single point with band energies, 6 runs (24 atoms, 12 k-points): from 22 s (bands at 26 k-points) to 6.1 min (bands at 320 k-points) on 16 vCPUs, summing to 20 min.", "BoltzTraP2, band interpolation and Boltzmann transport (24 atoms, 10 bands, 695 irreducible k-points): 14 s on 4 vCPUs (AMD EPYC).", "Together these used 5.2 vCPU-hours."]}}